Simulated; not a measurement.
{"series": "Ordered monolayers: R–PO(OH)₂ → RPO₃H* + ½ H₂; bare Ru(0001); 3.17 molecules per nm²", "what_changes": "the tail", "about": "These values are gathered from the members' own records, and the series may have further members that aren't given here. A pair of members is compared in the methods that have both. The methods disagree on it if two put it in opposite orders, each by more than any stated margin, and it's otherwise too close to tell if one is within that margin. Signs are counted likewise. A percentage is null where the mean size is within the margin. Agreement between methods doesn't show that they're right.", "quantities": [{"quantity": "the energy of the equation, per molecule, in eV", "methods_and_checks": ["Plane-wave PAW DFT in VASP 6.6.1, at 0 K with no vibrations. rev-vdW-DF2 relaxed the structures, and r²SCAN+rVV10, optB88-vdW and BEEF-vdW are single points on those. These calculations missed our marks against measured monolayers, as their changes of work function are off by 69 to 87%, mostly too negative, and their energies are unchecked. A second, harder search of 55 random layers found a packing over 0.1 eV lower for 3 of them, by up to 0.3 eV (16%). It moved their changes of work function, which depend strongly on the packing, by about 0.14 eV (12%) on average, and by up to 1.6 eV."], "members": [{"member": "R = ethyl", "rev-vdW-DF2": -2.14, "r²SCAN+rVV10": -2.43, "optB88-vdW": -2.25, "BEEF-vdW": -1.56}, {"member": "R = butyl", "rev-vdW-DF2": -2.31, "r²SCAN+rVV10": -2.61, "optB88-vdW": -2.5, "BEEF-vdW": -1.69}, {"member": "R = 1H,1H,2H,2H-perfluorohexyl", "rev-vdW-DF2": -2.42, "r²SCAN+rVV10": -2.85, "optB88-vdW": -2.76, "BEEF-vdW": -1.91}, {"member": "R = pentafluorophenyl", "rev-vdW-DF2": -2.5, "r²SCAN+rVV10": -2.89, "optB88-vdW": -2.73, "BEEF-vdW": -1.86}, {"member": "R = phenyl", "note": "A ring has leant over, and binds the metal through its own carbons, so its values are unlike an upright layer's, which in BEEF-vdW is often the lower.", "rev-vdW-DF2": -2.88, "r²SCAN+rVV10": -3.28, "optB88-vdW": -2.83, "BEEF-vdW": -1.69}, {"member": "R = benzyl", "note": "A ring has leant over, and binds the metal through its own carbons, so its values are unlike an upright layer's, which in BEEF-vdW is often the lower. A proton has passed between the cell's heads, which hold 0 and 2 acidic H, so the equation gives only their average form.", "rev-vdW-DF2": -2.79, "r²SCAN+rVV10": -3.16, "optB88-vdW": -2.8, "BEEF-vdW": -1.6}, {"member": "R = octyl", "rev-vdW-DF2": -2.58, "r²SCAN+rVV10": -2.86, "optB88-vdW": -2.88, "BEEF-vdW": -2.03}, {"member": "R = 1H,1H,2H,2H-perfluorodecyl", "rev-vdW-DF2": -2.63, "r²SCAN+rVV10": -3.07, "optB88-vdW": -3.16, "BEEF-vdW": -2.3}, {"member": "R = 11-aminoundecyl", "rev-vdW-DF2": -2.91, "r²SCAN+rVV10": -3.18, "optB88-vdW": -3.34, "BEEF-vdW": -2.3}, {"member": "R = undecyl", "rev-vdW-DF2": -2.79, "r²SCAN+rVV10": -3.1, "optB88-vdW": -3.2, "BEEF-vdW": -2.05}, {"member": "R = 12,12,12-trifluorododecyl", "rev-vdW-DF2": -2.94, "r²SCAN+rVV10": -3.24, "optB88-vdW": -3.41, "BEEF-vdW": -2.37}, {"member": "R = biphenyl-4-yl", "rev-vdW-DF2": -2.55, "r²SCAN+rVV10": -2.81, "optB88-vdW": -2.89, "BEEF-vdW": -2.05}, {"member": "R = dodecyl", "rev-vdW-DF2": -2.89, "r²SCAN+rVV10": -3.16, "optB88-vdW": -3.33, "BEEF-vdW": -2.31}, {"member": "R = octadecyl", "rev-vdW-DF2": -3.38, "r²SCAN+rVV10": -3.73, "optB88-vdW": -4.06, "BEEF-vdW": -2.4}], "agreement": {"margin": 0.1, "all methods": {"on_each_member's_sign": {"agree": 14, "disagree": 0}, "on_each_pair's_order": {"agree": 46, "disagree": 13, "too_close_to_tell": 32}}, "r²SCAN+rVV10 against rev-vdW-DF2": {"on_each_member's_sign": {"agree": 14, "disagree": 0}, "on_each_pair's_order": {"agree": 66, "disagree": 0, "too_close_to_tell": 25}, "mean_difference": -0.333, "mean_absolute_difference_as_percent_of_the_mean_size": 12.4, "mean_absolute_difference_in_changes_between_members_as_percent_of_their_mean_size": 20.2}, "optB88-vdW against rev-vdW-DF2": {"on_each_member's_sign": {"agree": 14, "disagree": 0}, "on_each_pair's_order": {"agree": 63, "disagree": 2, "too_close_to_tell": 26}, "mean_difference": -0.316, "mean_absolute_difference_as_percent_of_the_mean_size": 12.0, "mean_absolute_difference_in_changes_between_members_as_percent_of_their_mean_size": 66.0}, "BEEF-vdW against rev-vdW-DF2": {"on_each_member's_sign": {"agree": 14, "disagree": 0}, "on_each_pair's_order": {"agree": 51, "disagree": 11, "too_close_to_tell": 29}, "mean_difference": 0.685, "mean_absolute_difference_as_percent_of_the_mean_size": 25.4, "mean_absolute_difference_in_changes_between_members_as_percent_of_their_mean_size": 76.1}}}, {"quantity": "the change of work function, in eV", "methods_and_checks": ["Plane-wave PAW DFT in VASP 6.6.1, at 0 K with no vibrations. rev-vdW-DF2 relaxed the structures, and r²SCAN+rVV10, optB88-vdW and BEEF-vdW are single points on those. These calculations missed our marks against measured monolayers, as their changes of work function are off by 69 to 87%, mostly too negative, and their energies are unchecked. A second, harder search of 55 random layers found a packing over 0.1 eV lower for 3 of them, by up to 0.3 eV (16%). It moved their changes of work function, which depend strongly on the packing, by about 0.14 eV (12%) on average, and by up to 1.6 eV."], "members": [{"member": "R = ethyl", "rev-vdW-DF2": -2.34, "r²SCAN+rVV10": -2.34, "optB88-vdW": -2.31, "BEEF-vdW": -2.13}, {"member": "R = butyl", "rev-vdW-DF2": -2.14, "r²SCAN+rVV10": -2.13, "optB88-vdW": -2.09, "BEEF-vdW": -1.97}, {"member": "R = 1H,1H,2H,2H-perfluorohexyl", "rev-vdW-DF2": -0.45, "r²SCAN+rVV10": -0.44, "optB88-vdW": -0.41, "BEEF-vdW": -0.26}, {"member": "R = pentafluorophenyl", "rev-vdW-DF2": -0.8, "r²SCAN+rVV10": -0.83, "optB88-vdW": -0.74, "BEEF-vdW": -0.58}, {"member": "R = phenyl", "note": "A ring has leant over, and binds the metal through its own carbons, so its values are unlike an upright layer's, which in BEEF-vdW is often the lower.", "rev-vdW-DF2": -2.22, "r²SCAN+rVV10": -2.2, "optB88-vdW": -2.17, "BEEF-vdW": -2.0}, {"member": "R = benzyl", "note": "A ring has leant over, and binds the metal through its own carbons, so its values are unlike an upright layer's, which in BEEF-vdW is often the lower. A proton has passed between the cell's heads, which hold 0 and 2 acidic H, so the equation gives only their average form.", "rev-vdW-DF2": -2.01, "r²SCAN+rVV10": -1.98, "optB88-vdW": -1.96, "BEEF-vdW": -1.8}, {"member": "R = octyl", "rev-vdW-DF2": -2.1, "r²SCAN+rVV10": -2.1, "optB88-vdW": -2.07, "BEEF-vdW": -1.91}, {"member": "R = 1H,1H,2H,2H-perfluorodecyl", "rev-vdW-DF2": -0.55, "r²SCAN+rVV10": -0.52, "optB88-vdW": -0.49, "BEEF-vdW": -0.32}, {"member": "R = 11-aminoundecyl", "rev-vdW-DF2": -2.63, "r²SCAN+rVV10": -2.63, "optB88-vdW": -2.59, "BEEF-vdW": -2.43}, {"member": "R = undecyl", "rev-vdW-DF2": -2.26, "r²SCAN+rVV10": -2.26, "optB88-vdW": -2.22, "BEEF-vdW": -2.07}, {"member": "R = 12,12,12-trifluorododecyl", "rev-vdW-DF2": -1.58, "r²SCAN+rVV10": -1.57, "optB88-vdW": -1.54, "BEEF-vdW": -1.39}, {"member": "R = biphenyl-4-yl", "rev-vdW-DF2": -1.53, "r²SCAN+rVV10": -1.53, "optB88-vdW": -1.49, "BEEF-vdW": -1.36}, {"member": "R = dodecyl", "rev-vdW-DF2": -2.08, "r²SCAN+rVV10": -2.07, "optB88-vdW": -2.04, "BEEF-vdW": -1.89}, {"member": "R = octadecyl", "rev-vdW-DF2": -2.22, "r²SCAN+rVV10": -2.22, "optB88-vdW": -2.19, "BEEF-vdW": -2.03}], "agreement": {"margin": 0.3, "all methods": {"on_each_member's_sign": {"agree": 13, "disagree": 0, "too_close_to_tell": 1}, "on_each_pair's_order": {"agree": 60, "disagree": 0, "too_close_to_tell": 31}}, "r²SCAN+rVV10 against rev-vdW-DF2": {"on_each_member's_sign": {"agree": 14, "disagree": 0}, "on_each_pair's_order": {"agree": 60, "disagree": 0, "too_close_to_tell": 31}, "mean_difference": 0.00643, "mean_absolute_difference_as_percent_of_the_mean_size": 0.6, "mean_absolute_difference_in_changes_between_members_as_percent_of_their_mean_size": 2.1}, "optB88-vdW against rev-vdW-DF2": {"on_each_member's_sign": {"agree": 14, "disagree": 0}, "on_each_pair's_order": {"agree": 60, "disagree": 0, "too_close_to_tell": 31}, "mean_difference": 0.0429, "mean_absolute_difference_as_percent_of_the_mean_size": 2.4, "mean_absolute_difference_in_changes_between_members_as_percent_of_their_mean_size": 1.5}, "BEEF-vdW against rev-vdW-DF2": {"on_each_member's_sign": {"agree": 13, "disagree": 0, "too_close_to_tell": 1}, "on_each_pair's_order": {"agree": 60, "disagree": 0, "too_close_to_tell": 31}, "mean_difference": 0.198, "mean_absolute_difference_as_percent_of_the_mean_size": 11.1, "mean_absolute_difference_in_changes_between_members_as_percent_of_their_mean_size": 2.7}}}]}